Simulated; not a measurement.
{"formula": "YPt4Al", "space_group": "Cmmm", "property": "Bader charges", "method": {"name": "r²SCAN, with Bader's analysis of the density", "program": "our DFT code", "known_error": "In our tests on over 100 crystals, our DFT code's and VASP's mean charges of an element differed by 0.01 e in the median, and by about 0.3 e at most, in perchlorates, where our DFT code's match a calculation with all the electrons."}, "notes": ["A Bader charge is not an oxidation state: in a salt it's usually smaller, and in an alloy it also counts how the atoms share the space.", "Our own script averages the atoms' charges, and gives any maximum of the density on a bond between two like atoms of a non-metal or metalloid to those atoms.", "Electrons between the atoms, as in an electride, count as an atom's unless the density has a maximum there.", "The values leave out spin–orbit coupling."], "structure": {"cell": {"a": 5.493, "b": 8.652, "c": 4.426}, "sites": [["Y", "2a", 0, 0, 0], ["Pt", "4f", 0.25, 0.25, 0.5], ["Pt", "4i", 0, 0.3373, 0], ["Al", "2c", 0.5, 0, 0.5]], "relaxed_in": "r²SCAN", "starting_structure": "a guess, made by putting other elements into a known structure and scaling its cell"}, "values": {"mean_charges_e": {"Y": 1.92, "Pt": -1.01, "Al": 2.13}, "mean_basin_volumes_Å3": {"Y": 14.7, "Pt": 21.2, "Al": 5.4}}, "ground_state": {"method": "r²SCAN", "program": "our DFT code", "energy_above_hull_meV_per_atom": 42, "magnetic_order": "none"}, "run_times": {"this_property": ["Our DFT code, r²SCAN single point with Bader charges (6 atoms, 900 k-points): 24 s on 4 vCPUs (AMD EPYC)."]}}